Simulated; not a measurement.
{"series": "Ordered monolayers: R–OH → RO* + ½ H₂; bare Cu(100); 5.26 molecules per nm²", "what_changes": "the tail", "about": "These values are gathered from the members' own records, and the series may have further members that aren't given here. A pair of members is compared in the methods that have both. The methods disagree on it if two put it in opposite orders, each by more than any stated margin, and it's otherwise too close to tell if one is within that margin. Signs are counted likewise. A percentage is null where the mean size is within the margin. Agreement between methods doesn't show that they're right.", "quantities": [{"quantity": "the energy of the equation, per molecule, in eV", "methods_and_checks": ["Plane-wave PAW DFT in VASP 6.6.1, at 0 K with no vibrations. rev-vdW-DF2 relaxed the structures, and r²SCAN+rVV10, optB88-vdW and BEEF-vdW are single points on those. These calculations missed our marks against measured monolayers, as their changes of work function are off by 69 to 87%, mostly too negative, and their energies are unchecked. A second, harder search of 55 random layers found a packing over 0.1 eV lower for 3 of them, by up to 0.3 eV (16%). It moved their changes of work function, which depend strongly on the packing, by about 0.14 eV (12%) on average, and by up to 1.6 eV."], "members": [{"member": "R = butyl", "rev-vdW-DF2": -0.69, "r²SCAN+rVV10": -0.91, "optB88-vdW": -0.89, "BEEF-vdW": -0.29}, {"member": "R = phenyl", "rev-vdW-DF2": -0.69, "r²SCAN+rVV10": -0.94, "optB88-vdW": -0.9, "BEEF-vdW": -0.23}, {"member": "R = octyl", "rev-vdW-DF2": -1.03, "r²SCAN+rVV10": -1.26, "optB88-vdW": -1.36, "BEEF-vdW": -0.48}, {"member": "R = dodecyl", "rev-vdW-DF2": -1.36, "r²SCAN+rVV10": -1.6, "optB88-vdW": -1.85, "BEEF-vdW": -0.75}, {"member": "R = octadecyl", "rev-vdW-DF2": -1.87, "r²SCAN+rVV10": -2.11, "optB88-vdW": -2.57, "BEEF-vdW": -1.15}], "agreement": {"margin": 0.1, "all methods": {"on_each_member's_sign": {"agree": 5, "disagree": 0}, "on_each_pair's_order": {"agree": 9, "disagree": 0, "too_close_to_tell": 1}}, "r²SCAN+rVV10 against rev-vdW-DF2": {"on_each_member's_sign": {"agree": 5, "disagree": 0}, "on_each_pair's_order": {"agree": 9, "disagree": 0, "too_close_to_tell": 1}, "mean_difference": -0.236, "mean_absolute_difference_as_percent_of_the_mean_size": 20.9, "mean_absolute_difference_in_changes_between_members_as_percent_of_their_mean_size": 2.3}, "optB88-vdW against rev-vdW-DF2": {"on_each_member's_sign": {"agree": 5, "disagree": 0}, "on_each_pair's_order": {"agree": 9, "disagree": 0, "too_close_to_tell": 1}, "mean_difference": -0.386, "mean_absolute_difference_as_percent_of_the_mean_size": 34.2, "mean_absolute_difference_in_changes_between_members_as_percent_of_their_mean_size": 42.2}, "BEEF-vdW against rev-vdW-DF2": {"on_each_member's_sign": {"agree": 5, "disagree": 0}, "on_each_pair's_order": {"agree": 9, "disagree": 0, "too_close_to_tell": 1}, "mean_difference": 0.548, "mean_absolute_difference_as_percent_of_the_mean_size": 48.6, "mean_absolute_difference_in_changes_between_members_as_percent_of_their_mean_size": 26.1}}}, {"quantity": "the change of work function, in eV", "methods_and_checks": ["Plane-wave PAW DFT in VASP 6.6.1, at 0 K with no vibrations. rev-vdW-DF2 relaxed the structures, and r²SCAN+rVV10, optB88-vdW and BEEF-vdW are single points on those. These calculations missed our marks against measured monolayers, as their changes of work function are off by 69 to 87%, mostly too negative, and their energies are unchecked. A second, harder search of 55 random layers found a packing over 0.1 eV lower for 3 of them, by up to 0.3 eV (16%). It moved their changes of work function, which depend strongly on the packing, by about 0.14 eV (12%) on average, and by up to 1.6 eV."], "members": [{"member": "R = butyl", "rev-vdW-DF2": -1.3, "r²SCAN+rVV10": -1.3, "optB88-vdW": -1.25, "BEEF-vdW": -1.13}, {"member": "R = phenyl", "rev-vdW-DF2": -0.55, "r²SCAN+rVV10": -0.51, "optB88-vdW": -0.52, "BEEF-vdW": -0.36}, {"member": "R = octyl", "rev-vdW-DF2": -1.31, "r²SCAN+rVV10": -1.31, "optB88-vdW": -1.25, "BEEF-vdW": -1.14}, {"member": "R = dodecyl", "rev-vdW-DF2": -1.23, "r²SCAN+rVV10": -1.22, "optB88-vdW": -1.17, "BEEF-vdW": -1.06}, {"member": "R = octadecyl", "rev-vdW-DF2": -1.34, "r²SCAN+rVV10": -1.33, "optB88-vdW": -1.34, "BEEF-vdW": -1.16}], "agreement": {"margin": 0.3, "all methods": {"on_each_member's_sign": {"agree": 5, "disagree": 0}, "on_each_pair's_order": {"agree": 4, "disagree": 0, "too_close_to_tell": 6}}, "r²SCAN+rVV10 against rev-vdW-DF2": {"on_each_member's_sign": {"agree": 5, "disagree": 0}, "on_each_pair's_order": {"agree": 4, "disagree": 0, "too_close_to_tell": 6}, "mean_difference": 0.012, "mean_absolute_difference_as_percent_of_the_mean_size": 1.0, "mean_absolute_difference_in_changes_between_members_as_percent_of_their_mean_size": 5.4}, "optB88-vdW against rev-vdW-DF2": {"on_each_member's_sign": {"agree": 5, "disagree": 0}, "on_each_pair's_order": {"agree": 4, "disagree": 0, "too_close_to_tell": 6}, "mean_difference": 0.04, "mean_absolute_difference_as_percent_of_the_mean_size": 3.5, "mean_absolute_difference_in_changes_between_members_as_percent_of_their_mean_size": 9.0}, "BEEF-vdW against rev-vdW-DF2": {"on_each_member's_sign": {"agree": 5, "disagree": 0}, "on_each_pair's_order": {"agree": 4, "disagree": 0, "too_close_to_tell": 6}, "mean_difference": 0.176, "mean_absolute_difference_as_percent_of_the_mean_size": 15.4, "mean_absolute_difference_in_changes_between_members_as_percent_of_their_mean_size": 3.0}}}]}